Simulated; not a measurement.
{"property": "energy of slip along a plane", "host": "GaN", "host_structure": "wurtzite", "slip": "slip by [0 0 0 1] on (1 0 -1 0)", "series": ["The slip by [0 0 0 1] on (1 0 -1 0) in wurtzite crystals", "Slip in wurtzite GaN"], "definition": "It's the generalised stacking-fault energy: the excess over the perfect crystal, for each unit of area, as the crystal above a plane slips on that below. Its highest value is the unstable fault energy, and isn't a dislocation's Peierls barrier. On the straight path the atoms and the cell relax only along the normal. Its second half mirrors its first. No atom relaxes along the vector, and the plane keeps its smallest cell, so a lower route may exist. Where the plane has unlike gaps between its layers of atoms, the curve is for one of them, which the structure shows.", "method": "r²SCAN, with plane waves and PAW, in a leaning periodic cell of 32 atoms with no vacuum, and one slip plane in its 22 Å. The learned potential PET-MAD mapped 187 shifts, up to 1.8 Å to either side of the straight path. It found no route over 4% lower, and r²SCAN's top fell by under 2% when it was shaken and freed sideways. The plane waves faded out smoothly about a cutoff of 510 eV, with Gaussian smearing of 0.05 eV, and energies are taken to zero width. It was relaxed on 9×5×1 k-points, and its energy is on 14×9×1. The DFT code's search for lower electronic states ran on each final structure, and included magnetic ones. HSE06, PBEsol and LDA repeated the highest points as single points on r²SCAN's structures, at 480, 480 and 480 eV. The structures were scaled by 1.000 for PBEsol and 0.991 for LDA, which brings the pure host to that functional's own volume. HSE06 took the coarser mesh, and its energies add r²SCAN's change from that to the finer one. There is no spin–orbit coupling, and no vibration or temperature. Neighbours are listed out to 2.37 Å, or to 1.22 times the nearest one's distance if that is more.", "known_errors": "The energy of slip hasn't been checked against measurements. Cells half as long again moved six curves' tops by 0.3% on average. A search on a wider grid, with about four times the points, found no lower unbroken path for any of 20 curves drawn at random.", "doubts": ["Some of these results are doubtful; see the notes after them."], "geometry_r2SCAN": {"vector_in_the_printed_cells_ang": [0.0, -5.184, 0.0], "its_length_ang": 5.184, "gap_between_the_atomic_planes_ang": 1.838}, "straight_path": {"highest_energy_mJ_per_m2": {"r2SCAN": 4343, "HSE06": 4253, "PBEsol": 4166, "LDA": 4534}, "agreement": "The methods agree on the sign. They span 368, or 9% of their mean size.", "its_share_of_the_vector": 0.44, "steepest_slope_r2SCAN_GPa": 36.81, "curve_r2SCAN": {"share_of_the_vector": [0.062, 0.125, 0.188, 0.25, 0.312, 0.375, 0.438, 0.5], "energy_mJ_per_m2": [329, 1248, 2422, 3463, 4150, 4334, 4343, 4269], "restoring_stress_GPa": [20.06, 34.9, 35.33, 28.06, 13.29, 0.44, 0.18, 0.0], "expansion_along_the_normal_ang": [0.0, 0.02, 0.13, 0.31, 0.68, 2.86, 3.07, 0.19], "gap_on_the_mesh_eV": [2.65, 2.24, 1.55, 0.89, 0.52, 1.42, 1.45, 0.82], "shortest_distance_across_the_plane_ang": ["Ga–N 1.91", "Ga–N 1.93", "Ga–N 2.03", "Ga–N 2.25", "Ga–N 2.82", "N–N 4.83", "N–N 4.99", "N–N 1.57"]}, "at_the_highest_point_r2SCAN": {"on_the_coarser_mesh_mJ_per_m2": 4343, "nearest_inequivalent_atoms": [{"element": "Ga", "height_ang": -2.7, "neighbours_ang": "2 N at 1.863, 1 N at 1.958", "bader_charge_e": 1.54}, {"element": "N", "height_ang": -2.56, "neighbours_ang": "2 Ga at 1.885, 1 Ga at 1.958", "bader_charge_e": -1.58}, {"element": "N", "height_ang": 2.42, "neighbours_ang": "2 Ga at 1.887, 1 Ga at 1.959", "bader_charge_e": -1.58}, {"element": "Ga", "height_ang": 2.56, "neighbours_ang": "2 N at 1.863, 1 N at 1.959", "bader_charge_e": 1.54}, {"element": "Ga", "height_ang": 3.21, "neighbours_ang": "2 N at 1.887, 1 N at 1.955, 1 N at 2.043", "bader_charge_e": 1.67}, {"element": "N", "height_ang": 3.29, "neighbours_ang": "2 Ga at 1.863, 1 Ga at 1.955, 1 Ga at 2.002", "bader_charge_e": -1.63}], "cell_ang": [[3.184, 0.0, 0.0], [0.0, 5.184, 0.0], [0.0, -2.268, 25.124]], "atoms_ang": ["Ga 0.000 0.000 -0.422", "N 0.000 3.230 -0.422", "Ga 1.592 2.592 0.493", "N 1.592 0.638 0.494", "Ga 1.592 0.000 2.337", "N 1.592 3.230 2.335", "Ga 0.000 2.592 3.241", "N 0.000 0.638 3.249", "Ga 0.000 0.000 5.108", "N 0.000 3.230 5.093", "Ga 1.592 2.592 5.961", "N 1.592 0.638 6.000", "Ga 1.592 0.000 7.947", "N 1.592 3.230 7.864", "Ga 0.000 2.592 8.590", "N 0.000 0.638 8.728", "Ga 0.000 2.916 13.852", "N 0.000 0.962 13.710", "Ga 1.592 0.324 14.498", "N 1.592 3.554 14.580", "Ga 1.592 2.916 16.478", "N 1.592 0.962 16.438", "Ga 0.000 0.324 17.332", "N 0.000 3.554 17.348", "Ga 0.000 2.916 19.199", "N 0.000 0.962 19.191", "Ga 1.592 0.324 20.103", "N 1.592 -1.630 20.105", "Ga 1.592 2.916 21.947", "N 1.592 0.962 21.946", "Ga 0.000 0.324 22.862", "N 0.000 -1.630 22.862"]}}, "perfect_crystal_r2SCAN": {"space_group": "P6_3mc (186)", "unstrained_cell_to_which_the_indices_refer": {"a_ang": 3.184, "b_ang": 3.184, "c_ang": 5.184, "alpha": 90.0, "beta": 90.0, "gamma": 120.0}, "bulk_modulus_at_fixed_shape_and_sites_GPa": 197, "unstrained_gap_eV": 2.37, "atoms": [{"element": "Ga", "neighbours_ang": "3 N at 1.946, 1 N at 1.953", "bader_charge_e": 1.67}, {"element": "N", "neighbours_ang": "3 Ga at 1.946, 1 Ga at 1.953", "bader_charge_e": -1.67}]}, "notes_on_the_results": {"doubts": ["A relaxation ended before it had converged.", "On the straight path the crystal came apart at 0.38 and 0.44 of the vector, so the energy there is that of two constrained faces, and no barrier to slip."]}, "run_times": ["r²SCAN relaxation of the perfect crystal, in the DFT code (4 atoms): 12 s on 8 vCPUs (AMD EPYC).", "a search of paths of slip on the learned potential PET-MAD (20 atoms): 101 s on 16 vCPUs (AMD EPYC).", "r²SCAN single points of the perfect crystal, in the DFT code (32 atoms): 46 s on 8 vCPUs (AMD EPYC).", "r²SCAN relaxations and single points along a slip, in the DFT code, 9 runs (32 atoms): 49 to 139 s each on 16 vCPUs (AMD EPYC).", "HSE06 single points on r²SCAN's structures, in the DFT code (32 atoms): 23 s on one H200.", "PBEsol search for the perfect crystal's volume, in the DFT code (4 atoms): 4 s on 8 vCPUs (AMD EPYC).", "PBEsol single points on r²SCAN's structures, in the DFT code (32 atoms): 35 s on 16 vCPUs (AMD EPYC).", "LDA search for the perfect crystal's volume, in the DFT code (4 atoms): 4 s on 8 vCPUs (AMD EPYC).", "LDA single points on r²SCAN's structures, in the DFT code (32 atoms): 35 s on 16 vCPUs (AMD EPYC)."]}